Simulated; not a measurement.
{"material": "Pm-3m NiAl(110) on I-42d AgGaTe₂(110)", "family": "metals on semiconductors and insulators", "design": {"substrate": "AgGaTe2", "film": "NiAl", "fit": 1}, "method": "One abrupt interface between two stoichiometric slabs in vacuum, at 0 K, with the film strained to the substrate. Indices are on the axes of each space group's standard setting. Each crystal was relaxed beforehand in r²SCAN+rVV10 in VASP. The learned potential PET-MAD ranked its faces and endings, and with D3 chose the arrangement, and but for magnetic metals and some other magnets set the film's thinning and inner displacements and each slab's far face, which DFT holds as they are. r²SCAN+rVV10 in our DFT code (PAW, 480 eV, dipole correction) relaxed up to 6 Å on each side of the interface, and the same atoms of each slab alone, for up to three pairs of endings. The values are those of the pair with the highest work of separation less the cost of its two cuts, which is the potential's less what the bare slabs gain in DFT. Band edges are those of the unstrained bulk crystals in HSE06, plus any spin–orbit shift from r²SCAN in VASP, lined up by the atoms' potentials in each slab's middle, and followed to the interface along any field there.", "check_against_measurements": {"summary": "The barriers were compared with published measurements on 249 pairs, whatever face was measured and with a pair's two barriers related by its measured gap, and were 0.45 eV off for electrons and 0.53 for holes (root mean square), with the largest misses on wide gaps. Their differences between two substrates under one metal beat predicting none, though for electrons only narrowly without the gaps of over 5 eV, but those between two metals on one substrate didn't: they were 0.44 eV off against 0.38, though 70% of those measured at 0.2 eV or more had the right sign. The works were compared with those of 62 pairs, mostly from liquid drops on ceramics or glass and then raised by 28% (the median by which the solid metals' calculated surface energies exceed their liquids' measured surface tensions), and were 0.76 J/m² too high on average, most of all on nitrides, SiC and diamond, and their differences were worse than predicting none (1.04 against 0.54 J/m²). The dipole is unchecked. Where two metals' barriers were calculated to differ by 0.65 eV or more, the measured difference was typically a third of that, so a ranking of metals is the calculation's, and may not hold in real contacts. The 25 electron barriers that were calculated at 0.6 eV or less, with 1.5 eV or more for holes, were 0.5 eV too low on average. About a fifth of the library was added after this comparison: most of its magnets, ordered alloys and semimetals, every crystal of over 24 atoms, and those with Pr, Nd or a noble gas. Eleven electron barriers with those metals, seven of them Cr's, were then 0.77 eV off, or 0.43 without Cr on BN, which was 2.2 eV too low. Three more were stopped unfinished.", "properties": {"electron barrier": {"bar": "missed, with an error in a change of substrate of 0.63 eV, against a bar of 0.40 and 1.31 for predicting no change", "least_change_taken_as_resolved": "0.65 eV"}, "hole barrier": {"bar": "missed, with an error in a change of substrate of 0.80 eV, against a bar of 0.40 and 1.71 for predicting no change", "least_change_taken_as_resolved": "0.8 eV"}}, "failed": {"a barrier's change between two metals on one substrate": "an error of 0.44 eV, against a bar of 0.40 and 0.38 for predicting no change", "work of separation": "an error in a change of 1.04 J/m², against a bar of 0.45 and 0.54 for predicting no change"}}, "known_limit": "Against measurements of liquid metals on crystals with a gap, this method's works of separation did worse than predicting no change. They are those of ideal, clean faces, and can be many times the measured ones, above all on diamond, SiC and nitrides. Our DFT code often warns that a k-mesh, which is shifted off Γ, lacks the crystal's symmetry. For 107 bulk crystals with that warning, the HSE06 gaps were within 0.1 eV of VASP's. Its effect on the slabs is untested.", "warnings": ["Nothing tests how far the two crystals would react in time, or whether this interface could be grown. Other faces, endings or oxygen contents can give very different values."], "caution": "Some of these results are doubtful; see the notes after them.", "substrate": {"formula": "AgGaTe2", "space_group": "I-42d", "lattice_lengths_A": [6.32, 6.32, 12.068], "face": "(110)", "cells_in_the_ending": 1, "outer_planes_before_relaxing": "AgGaTe₂, AgGaTe₂ at 2.3 Å", "on_the_relaxed_bare_face": "each element's outermost atom lies at a depth of 0.0 Å for Te, 1.2 Å for Ga and 1.2 Å for Ag", "hse06_gap_eV": 1.06, "r2scan_rvv10_gap_without_spin_orbit_coupling_eV": 0.77, "spin_orbit_coupling_included": true, "bare_ionisation_energy_eV": 5.2, "bare_electron_affinity_eV": 4.14}, "film": {"formula": "NiAl", "space_group": "Pm-3m", "lattice_lengths_A": [2.857, 2.857, 2.857], "face": "(110)", "cells_in_the_ending": 1, "outer_planes_before_relaxing": "NiAl, NiAl at 2.0 Å", "on_the_relaxed_bare_face": "each element's outermost atom lies at a depth of 0.0 Å for Al and 0.2 Å for Ni", "note": "The lattice lengths are the unstrained crystal's, and the bare levels the strained film's.", "bare_work_function_eV": 4.88}, "fit": "9 cells of NiAl(110) on 2 of AgGaTe₂(110), with [2-21] along [1-10], in 107.9 Å² and 188 atoms; the film is strained by +4.3% and −0.4% in the plane and −0.2% along its normal", "values": {"electron_barrier_eV": 0.23, "hole_barrier_eV": 0.83, "work_of_separation_J_per_m2": 1.24, "shortest_distance_across_A": 2.31, "interface_dipole_eV": 0.52}, "standard_errors": {"electron_barrier_eV": 0.2, "hole_barrier_eV": 0.2, "interface_dipole_eV": 0.2}, "definitions": {"electron_barrier_eV": "The substrate's conduction edge less the Fermi level.", "hole_barrier_eV": "The Fermi level less the substrate's valence edge.", "work_of_separation_J_per_m2": "The energy to part the interface into two relaxed slabs, with the film still strained.", "shortest_distance_across_A": "The shortest distance between an atom of the substrate and one of the film.", "interface_dipole_eV": "How far joining raises the film's levels against the substrate's, from where a common vacuum level puts them.", "standard_errors": "Rough allowances for tied endings, a field in a slab, charge in r²SCAN's bands or a semimetal's gap on the k-mesh. They aren't statistical, and leave out the method's own error."}, "search": ["the learned potential PET-MAD, with D3's dispersion, relaxed 32 placings, and has a work of separation of 1.24 J/m² for this one", "AgGaTe₂ ends, before relaxing and in one cell of its face, in AgGaTe₂, AgGaTe₂ at 2.3 Å", "NiAl ends, before relaxing and in one cell of its face, in NiAl, NiAl at 2.0 Å"], "other_endings": [], "bonding": "shortest distance across 2.31 Å (Ni–Ga, the film's atom first); contacts within 1.17 times their covalent radii and 0.7 Å of both atoms' shortest: Ni–Ga 3.7 per nm² at 2.31–2.43 Å, Ni–Te 6.5 per nm² at 2.53–2.89 Å, Ni–Ag 3.7 per nm² at 2.56–2.86 Å, Al–Ag 2.8 per nm² at 2.61–3.03 Å, Al–Te 4.6 per nm² at 2.74–2.98 Å, Al–Ga 0.9 per nm² at 2.84 Å", "structure": {"cell_A": [[5.319, 7.182, 0.0], [-9.698, 7.182, 0.0], [0.0, 0.0, 46.08]], "symbols": "Te Ag Ga Te Te Ag Ga Te Te Ag Ga Te Te Ag Ga Te Te Ag Ga Te Te Ag Ga Te Te Ag Ga Te Te Ag Ga Te Te Ag Ga Te Te Ag Ga Te Te Ag Ga Te Te Ag Ga Te Te Ag Ga Te Te Ag Ga Te Te Ag Ga Te Te Ag Ga Te Te Ag Ga Te Te Ag Ga Te Te Ag Ga Te Te Ag Ga Te Ni Al Ni Al Ni Al Ni Al Ni Al Ni Al Ni Al Ni Al Ni Al Ni Al Ni Al Ni Al Ni Al Ni Al Ni Al Ni Al Ni Al Ni Al Ni Al Ni Al Ni Al Ni Al Ni Al Ni Al Ni Al Ni Al Ni Al Ni Al Ni Al Ni Al Ni Al Ni Al Ni Al Ni Al Ni Al Ni Al Ni Al Ni Al Ni Al Ni Al Ni Al Ni Al Ni Al Ni Al Ni Al Ni Al Ni Al Ni Al Ni Al Ni Al Ni Al Ni Al Ni Al Ni Al", "substrate_atoms": 80, "positions_from_the_learned_potential_A": [[-1.16, 6.2, 6.63], [-6.53, 7.34, 7.85], [-1.44, 3.99, 7.78], [-5.92, 10.04, 7.24], [0.12, 2.63, 9.35], [-4.15, 14.11, 9.18], [2.58, 3.6, 9.44], [2.8, 6.22, 9.55], [-5.87, 9.81, 11.57], [-1.09, 3.59, 11.65], [-5.94, 7.18, 11.65], [-0.93, 6.35, 11.73], [2.82, 6.35, 13.81], [2.66, 3.59, 13.89], [-0.0, 0.0, 13.89], [0.07, 2.63, 13.97], [-1.02, 6.22, 16.04], [-5.94, 7.18, 16.12], [-1.09, 3.59, 16.12], [-5.78, 9.94, 16.2], [0.16, 2.76, 18.28], [-0.0, 0.0, 18.36], [2.66, 3.59, 18.36], [2.73, 6.22, 18.44], [-5.87, 9.81, 20.51], [-1.09, 3.59, 20.59], [-5.94, 7.18, 20.59], [-0.93, 6.35, 20.67], [2.86, 6.23, 22.68], [-6.92, 10.59, 22.96], [-0.02, 0.02, 22.82], [0.12, 2.63, 22.92], [-1.01, 6.2, 25.04], [1.51, 7.24, 24.81], [-1.07, 3.53, 25.1], [-5.87, 10.14, 25.48], [0.54, 2.92, 27.18], [-7.34, 7.74, 27.32], [-5.05, 12.11, 27.41], [2.74, 7.41, 27.4], [-3.35, 13.38, 6.63], [0.98, 7.34, 7.85], [-3.63, 11.17, 7.78], [-3.73, 2.85, 7.24], [-2.06, 9.81, 9.35], [-1.96, 6.93, 9.18], [0.39, 10.78, 9.44], [-4.71, 6.22, 9.55], [1.64, 9.81, 11.57], [-3.28, 10.77, 11.65], [1.56, 7.18, 11.65], [-8.44, 6.35, 11.73], [-4.68, 6.35, 13.81], [-4.85, 3.59, 13.89], [-2.19, 7.18, 13.89], [-2.12, 9.81, 13.97], [-3.21, 13.4, 16.04], [1.56, 7.18, 16.12], [-3.28, 10.77, 16.12], [-3.59, 2.76, 16.2], [-2.02, 9.94, 18.28], [-2.19, 7.18, 18.36], [-4.85, 3.59, 18.36], [-4.78, 6.22, 18.44], [1.64, 9.81, 20.51], [-3.28, 10.77, 20.59], [1.56, 7.18, 20.59], [-8.44, 6.35, 20.67], [-4.7, 6.44, 22.79], [-4.93, 3.73, 22.69], [-2.15, 7.17, 22.85], [-2.11, 9.8, 22.86], [-3.45, 13.41, 25.16], [-6.17, 7.41, 24.85], [-3.4, 10.71, 24.93], [-3.58, 2.81, 24.93], [-1.96, 9.78, 26.97], [-2.41, 7.0, 27.27], [0.91, 10.2, 27.39], [-5.08, 5.76, 27.18], [-3.06, 5.24, 39.34], [-5.56, 5.23, 39.45], [-4.78, 4.04, 37.37], [-3.84, 6.43, 37.42], [-3.06, 5.23, 35.41], [-5.56, 5.23, 35.4], [-4.77, 4.04, 33.39], [-3.85, 6.44, 33.41], [-3.06, 5.27, 31.42], [-5.55, 5.27, 31.42], [-4.73, 4.14, 29.45], [-3.74, 6.53, 29.45], [-4.62, 7.63, 39.34], [-7.13, 7.63, 39.45], [-6.34, 6.43, 37.37], [-5.41, 8.82, 37.42], [-4.63, 7.62, 35.41], [-7.13, 7.63, 35.4], [-6.37, 6.42, 33.41], [-5.4, 8.81, 33.42], [-4.63, 7.65, 31.39], [-7.12, 7.62, 31.4], [-6.31, 6.39, 29.39], [-5.43, 8.84, 29.38], [-1.18, 10.02, 39.34], [-3.68, 10.02, 39.45], [-2.9, 8.82, 37.37], [-1.96, 11.22, 37.42], [-1.18, 10.02, 35.41], [-3.69, 10.02, 35.4], [-2.9, 8.83, 33.41], [-1.96, 11.22, 33.4], [-1.17, 10.06, 31.36], [-3.67, 10.01, 31.4], [-2.88, 8.9, 29.35], [-1.97, 11.25, 29.37], [-6.19, 10.02, 39.34], [1.01, 2.84, 39.45], [-7.91, 8.82, 37.37], [2.73, 4.04, 37.42], [-6.19, 10.02, 35.41], [1.0, 2.84, 35.4], [-7.91, 8.83, 33.41], [2.73, 4.05, 33.4], [-6.19, 9.99, 31.46], [0.99, 2.85, 31.43], [-7.94, 8.84, 29.53], [2.72, 3.96, 29.46], [-2.74, 12.42, 39.34], [-5.25, 12.42, 39.45], [-4.47, 11.22, 37.37], [-3.53, 13.61, 37.42], [-2.75, 12.41, 35.41], [-5.25, 12.41, 35.4], [-4.47, 11.21, 33.41], [-3.54, 13.62, 33.38], [-2.73, 12.43, 31.39], [-5.23, 12.4, 31.42], [-4.47, 11.18, 29.48], [-3.45, 13.61, 29.38], [1.95, 5.24, 39.34], [-0.56, 5.23, 39.45], [0.23, 4.04, 37.37], [1.16, 6.43, 37.42], [1.94, 5.23, 35.41], [-0.56, 5.23, 35.4], [0.23, 4.03, 33.42], [1.17, 6.43, 33.4], [1.96, 5.27, 31.35], [-0.54, 5.21, 31.44], [0.24, 4.08, 29.44], [1.13, 6.38, 29.33], [0.07, 0.45, 39.34], [2.89, 7.63, 39.45], [3.67, 6.43, 37.37], [-0.71, 1.64, 37.42], [0.07, 0.44, 35.41], [2.88, 7.63, 35.4], [3.67, 6.45, 33.38], [-0.72, 1.64, 33.37], [0.03, 0.45, 31.31], [2.87, 7.62, 31.3], [3.79, 6.19, 29.34], [-0.78, 1.61, 29.29], [0.38, 7.63, 39.34], [-2.12, 7.63, 39.45], [-1.34, 6.43, 37.37], [-0.4, 8.82, 37.42], [0.38, 7.62, 35.41], [-2.12, 7.63, 35.4], [-1.34, 6.43, 33.4], [-0.4, 8.83, 33.38], [0.43, 7.62, 31.38], [-2.11, 7.67, 31.41], [-1.27, 6.43, 29.57], [-0.41, 8.76, 29.46], [-1.49, 2.84, 39.34], [1.32, 10.02, 39.45], [2.1, 8.82, 37.37], [-2.28, 4.04, 37.42], [-1.5, 2.84, 35.41], [1.32, 10.02, 35.4], [2.1, 8.81, 33.37], [-2.27, 4.02, 33.38], [-1.51, 2.79, 31.31], [1.32, 10.04, 31.39], [2.02, 9.11, 29.25], [-2.23, 4.16, 29.4]], "relaxed_positions_A": [[-1.16, 6.2, 6.63], [-6.53, 7.34, 7.85], [-1.44, 3.99, 7.78], [-5.92, 10.04, 7.24], [0.12, 2.63, 9.35], [-4.15, 14.11, 9.18], [2.58, 3.6, 9.44], [2.8, 6.22, 9.55], [-5.87, 9.81, 11.57], [-1.09, 3.59, 11.65], [-5.94, 7.18, 11.65], [-0.93, 6.35, 11.73], [2.82, 6.35, 13.81], [2.66, 3.59, 13.89], [0.0, 0.0, 13.89], [0.07, 2.63, 13.97], [-1.02, 6.22, 16.04], [-5.94, 7.18, 16.12], [-1.09, 3.59, 16.12], [-5.78, 9.94, 16.2], [0.16, 2.76, 18.28], [0.0, 0.0, 18.36], [2.66, 3.59, 18.36], [2.73, 6.22, 18.44], [-5.87, 9.81, 20.51], [-1.09, 3.59, 20.59], [-5.94, 7.18, 20.59], [-0.93, 6.35, 20.67], [2.87, 6.25, 22.67], [-6.94, 10.63, 22.95], [-0.01, 0.05, 22.83], [0.11, 2.66, 22.91], [-1.01, 6.19, 25.04], [1.47, 7.29, 24.76], [-1.06, 3.5, 25.15], [-5.84, 10.2, 25.44], [0.6, 2.91, 27.19], [-7.33, 7.7, 27.33], [-5.08, 12.12, 27.47], [2.75, 7.38, 27.38], [-3.35, 13.38, 6.63], [0.98, 7.34, 7.85], [-3.63, 11.17, 7.78], [-3.73, 2.85, 7.24], [-2.06, 9.81, 9.35], [-1.96, 6.93, 9.18], [0.39, 10.78, 9.44], [-4.71, 6.22, 9.55], [1.64, 9.81, 11.57], [-3.28, 10.77, 11.65], [1.56, 7.18, 11.65], [-8.44, 6.35, 11.73], [-4.68, 6.35, 13.81], [-4.85, 3.59, 13.89], [-2.19, 7.18, 13.89], [-2.12, 9.81, 13.97], [-3.21, 13.4, 16.04], [1.56, 7.18, 16.12], [-3.28, 10.77, 16.12], [-3.59, 2.76, 16.2], [-2.02, 9.94, 18.28], [-2.19, 7.18, 18.36], [-4.85, 3.59, 18.36], [-4.78, 6.22, 18.44], [1.64, 9.81, 20.51], [-3.28, 10.77, 20.59], [1.56, 7.18, 20.59], [-8.44, 6.35, 20.67], [-4.69, 6.44, 22.78], [-4.94, 3.73, 22.7], [-2.13, 7.17, 22.87], [-2.11, 9.8, 22.85], [-3.41, 13.43, 25.12], [-6.14, 7.49, 24.83], [-3.35, 10.75, 24.94], [-3.59, 2.84, 24.94], [-1.93, 9.77, 26.95], [-2.39, 6.99, 27.29], [0.93, 10.2, 27.42], [-5.07, 5.76, 27.18], [-3.05, 5.24, 39.36], [-5.56, 5.23, 39.47], [-4.78, 4.04, 37.39], [-3.84, 6.43, 37.44], [-3.06, 5.23, 35.43], [-5.56, 5.23, 35.42], [-4.77, 4.04, 33.41], [-3.85, 6.43, 33.42], [-3.07, 5.25, 31.41], [-5.56, 5.26, 31.44], [-4.73, 4.13, 29.48], [-3.75, 6.53, 29.47], [-4.62, 7.63, 39.36], [-7.12, 7.63, 39.47], [-6.34, 6.43, 37.39], [-5.4, 8.82, 37.44], [-4.62, 7.62, 35.43], [-7.13, 7.63, 35.42], [-6.37, 6.42, 33.45], [-5.41, 8.81, 33.43], [-4.65, 7.64, 31.4], [-7.13, 7.61, 31.42], [-6.29, 6.38, 29.4], [-5.43, 8.85, 29.4], [-1.18, 10.02, 39.36], [-3.68, 10.02, 39.47], [-2.9, 8.82, 37.39], [-1.96, 11.22, 37.44], [-1.18, 10.02, 35.43], [-3.68, 10.02, 35.42], [-2.91, 8.81, 33.43], [-1.96, 11.21, 33.41], [-1.17, 10.06, 31.35], [-3.67, 10.0, 31.42], [-2.89, 8.91, 29.35], [-1.97, 11.24, 29.36], [-6.18, 10.02, 39.36], [1.01, 2.84, 39.47], [-7.9, 8.82, 37.39], [2.73, 4.04, 37.44], [-6.19, 10.02, 35.43], [1.01, 2.84, 35.42], [-7.92, 8.82, 33.44], [2.72, 4.05, 33.42], [-6.19, 10.0, 31.47], [0.98, 2.84, 31.45], [-7.96, 8.85, 29.54], [2.72, 3.95, 29.48], [-2.74, 12.42, 39.36], [-5.24, 12.42, 39.47], [-4.46, 11.22, 37.39], [-3.52, 13.61, 37.44], [-2.74, 12.41, 35.43], [-5.25, 12.41, 35.42], [-4.47, 11.2, 33.44], [-3.54, 13.61, 33.39], [-2.73, 12.41, 31.37], [-5.24, 12.4, 31.44], [-4.47, 11.17, 29.49], [-3.45, 13.62, 29.39], [1.95, 5.24, 39.36], [-0.55, 5.23, 39.47], [0.23, 4.04, 37.39], [1.17, 6.43, 37.44], [1.95, 5.23, 35.43], [-0.56, 5.23, 35.42], [0.23, 4.03, 33.46], [1.17, 6.42, 33.41], [1.95, 5.25, 31.36], [-0.54, 5.19, 31.45], [0.24, 4.04, 29.44], [1.12, 6.38, 29.34], [0.07, 0.45, 39.36], [2.89, 7.63, 39.47], [3.67, 6.43, 37.39], [-0.71, 1.64, 37.44], [0.07, 0.44, 35.43], [2.89, 7.63, 35.42], [3.67, 6.45, 33.4], [-0.72, 1.64, 33.39], [0.03, 0.43, 31.32], [2.87, 7.61, 31.31], [3.78, 6.21, 29.37], [-0.78, 1.61, 29.31], [0.39, 7.63, 39.36], [-2.12, 7.63, 39.47], [-1.33, 6.43, 37.39], [-0.4, 8.82, 37.44], [0.38, 7.62, 35.43], [-2.12, 7.63, 35.42], [-1.35, 6.42, 33.42], [-0.4, 8.83, 33.4], [0.42, 7.6, 31.38], [-2.12, 7.67, 31.42], [-1.28, 6.42, 29.59], [-0.42, 8.76, 29.46], [-1.49, 2.84, 39.36], [1.33, 10.02, 39.47], [2.11, 8.82, 37.39], [-2.27, 4.04, 37.44], [-1.49, 2.84, 35.43], [1.32, 10.02, 35.42], [2.1, 8.79, 33.39], [-2.28, 4.01, 33.4], [-1.53, 2.78, 31.31], [1.32, 10.03, 31.4], [2.02, 9.07, 29.26], [-2.22, 4.15, 29.4]], "largest_force_eV_per_A": 0.014}, "notes_on_the_results": {"warnings": ["The Fermi level has reached r²SCAN's own conduction band, whose carriers hold it back, so the barriers are less sure. The edges are read just behind the relaxed atoms.", "The joined cell has rearranged, moving an atom of Ag in AgGaTe₂ by 2.4 Å, and another search could end elsewhere."]}, "run_times": ["structure search with the learned potential PET-MAD and D3 (188 atoms): 441 s on 16 vCPUs (AMD EPYC).", "r²SCAN+rVV10 potentials and edges of a bulk crystal in our DFT code (8 atoms): 8 s on 16 vCPUs (AMD EPYC).", "HSE06 band edges of a bulk crystal in our DFT code (8 atoms): 13 s on 16 vCPUs (AMD EPYC).", "r²SCAN+rVV10 relaxation of a slab in our DFT code, 3 runs (80 to 188 atoms): 115 to 739 s each on 16 vCPUs (AMD EPYC, Intel Xeon).", "r²SCAN+rVV10 single point of a slab in our DFT code (188 atoms): 450 s on 60 vCPUs (Intel Xeon).", "r²SCAN+rVV10 single point of a slab in our DFT code, 2 runs (80 to 108 atoms): 149 to 225 s each on 16 vCPUs (AMD EPYC)."]}